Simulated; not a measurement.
{"material": "Cmcm Hf₃AlN(010) on R-3 ZnPdF₆(0001)", "family": "metals on semiconductors and insulators", "design": {"substrate": "ZnPdF6", "film": "Hf3AlN", "fit": 1}, "method": "One abrupt interface between two stoichiometric slabs in vacuum, at 0 K, with the film strained to the substrate. Indices are on the axes of each space group's standard setting. Each crystal was relaxed beforehand in r²SCAN+rVV10 in VASP. The learned potential PET-MAD ranked its faces and endings, and with D3 chose the arrangement, and but for magnetic metals and some other magnets set the film's thinning and inner displacements and each slab's far face, which DFT holds as they are. r²SCAN+rVV10 in our DFT code (PAW, 480 eV, dipole correction) relaxed up to 6 Å on each side of the interface, and the same atoms of each slab alone, for up to three pairs of endings. The values are those of the pair with the highest work of separation less the cost of its two cuts, which is the potential's less what the bare slabs gain in DFT. Band edges are those of the unstrained bulk crystals in HSE06, plus any spin–orbit shift from r²SCAN in VASP, lined up by the atoms' potentials in each slab's middle, and followed to the interface along any field there.", "check_against_measurements": {"summary": "The barriers were compared with published measurements on 249 pairs, whatever face was measured and with a pair's two barriers related by its measured gap, and were 0.45 eV off for electrons and 0.53 for holes (root mean square), with the largest misses on wide gaps. Their differences between two substrates under one metal beat predicting none, though for electrons only narrowly without the gaps of over 5 eV, but those between two metals on one substrate didn't: they were 0.44 eV off against 0.38, though 70% of those measured at 0.2 eV or more had the right sign. The works were compared with those of 62 pairs, mostly from liquid drops on ceramics or glass and then raised by 28% (the median by which the solid metals' calculated surface energies exceed their liquids' measured surface tensions), and were 0.76 J/m² too high on average, most of all on nitrides, SiC and diamond, and their differences were worse than predicting none (1.04 against 0.54 J/m²). The dipole is unchecked. Where two metals' barriers were calculated to differ by 0.65 eV or more, the measured difference was typically a third of that, so a ranking of metals is the calculation's, and may not hold in real contacts. The 25 electron barriers that were calculated at 0.6 eV or less, with 1.5 eV or more for holes, were 0.5 eV too low on average. About a fifth of the library was added after this comparison: most of its magnets, ordered alloys and semimetals, every crystal of over 24 atoms, and those with Pr, Nd or a noble gas. Eleven electron barriers with those metals, seven of them Cr's, were then 0.77 eV off, or 0.43 without Cr on BN, which was 2.2 eV too low. Three more were stopped unfinished.", "properties": {"electron barrier": {"bar": "missed, with an error in a change of substrate of 0.63 eV, against a bar of 0.40 and 1.31 for predicting no change", "least_change_taken_as_resolved": "0.65 eV"}, "hole barrier": {"bar": "missed, with an error in a change of substrate of 0.80 eV, against a bar of 0.40 and 1.71 for predicting no change", "least_change_taken_as_resolved": "0.8 eV"}}, "failed": {"a barrier's change between two metals on one substrate": "an error of 0.44 eV, against a bar of 0.40 and 0.38 for predicting no change", "work of separation": "an error in a change of 1.04 J/m², against a bar of 0.45 and 0.54 for predicting no change"}}, "known_limit": "Against measurements of liquid metals on crystals with a gap, this method's works of separation did worse than predicting no change. They are those of ideal, clean faces, and can be many times the measured ones, above all on diamond, SiC and nitrides. Our DFT code often warns that a k-mesh, which is shifted off Γ, lacks the crystal's symmetry. For 107 bulk crystals with that warning, the HSE06 gaps were within 0.1 eV of VASP's. Its effect on the slabs is untested.", "warnings": ["Nothing tests how far the two crystals would react in time, or whether this interface could be grown. Other faces, endings or oxygen contents can give very different values."], "caution": "Some of these results are doubtful; see the notes after them.", "substrate": {"formula": "ZnPdF6", "space_group": "R-3", "lattice_lengths_A": [4.864, 4.864, 13.649], "face": "(0001)", "cells_in_the_ending": 2, "outer_planes_before_relaxing": "Zn, F₆ at 1.2 Å, Pd₂ at 2.3 Å", "on_the_relaxed_bare_face": "each element's outermost atom lies at a depth of 0.0 Å for F, 0.9 Å for Zn and 1.2 Å for Pd", "hse06_gap_eV": 3.9, "r2scan_rvv10_gap_without_spin_orbit_coupling_eV": 2.19, "spin_orbit_coupling_included": true, "bare_ionisation_energy_eV": 11.53, "bare_electron_affinity_eV": 7.63}, "film": {"formula": "Hf3AlN", "space_group": "Cmcm", "lattice_lengths_A": [3.295, 11.325, 8.834], "face": "(010)", "cells_in_the_ending": 1, "outer_planes_before_relaxing": "Hf₂, Hf at 1.0 Å, N₂ at 1.5 Å, Hf at 1.9 Å", "on_the_relaxed_bare_face": "each element's outermost atom lies at a depth of 0.0 Å for Hf, 1.4 Å for N and 4.3 Å for Al", "note": "The lattice lengths are the unstrained crystal's, and the bare levels the strained film's.", "bare_work_function_eV": 4.41}, "fit": "3 cells of Hf₃AlN(010) on 4 of ZnPdF₆(0001), with [001] along [1-100], in 82.0 Å² and 218 atoms; the film is strained by −1.6% and −4.6% in the plane and +3.2% along its normal", "values": {"electron_barrier_eV": 0.29, "hole_barrier_eV": 3.62, "work_of_separation_J_per_m2": 7.51, "shortest_distance_across_A": 1.97, "interface_dipole_eV": -3.5}, "standard_errors": {"electron_barrier_eV": 0.2, "hole_barrier_eV": 0.2, "interface_dipole_eV": 0.2}, "definitions": {"electron_barrier_eV": "The substrate's conduction edge less the Fermi level.", "hole_barrier_eV": "The Fermi level less the substrate's valence edge.", "work_of_separation_J_per_m2": "The energy to part the interface into two relaxed slabs, with the film still strained.", "shortest_distance_across_A": "The shortest distance between an atom of the substrate and one of the film.", "interface_dipole_eV": "How far joining raises the film's levels against the substrate's, from where a common vacuum level puts them.", "standard_errors": "Rough allowances for tied endings, a field in a slab, charge in r²SCAN's bands or a semimetal's gap on the k-mesh. They aren't statistical, and leave out the method's own error."}, "search": ["the learned potential PET-MAD, with D3's dispersion, relaxed 30 placings of 3 pairs of endings, and has a work of separation of 7.35 J/m² for this one", "ZnPdF₆(0001) is made neutral by a partly filled outer plane, and ends, before relaxing and in 2 cells of its face, in Zn, F₆ at 1.2 Å, Pd₂ at 2.3 Å", "Hf₃AlN ends, before relaxing and in one cell of its face, in Hf₂, Hf at 1.0 Å, N₂ at 1.5 Å, Hf at 1.9 Å"], "other_endings": [], "bonding": "shortest distance across 1.97 Å (Hf–F, the film's atom first); contacts within 1.17 times their covalent radii and 0.7 Å of both atoms' shortest: Hf–F 35.4 per nm² at 1.97–2.52 Å", "structure": {"cell_A": [[-7.297, -4.213, 0.0], [4.864, -8.425, 0.0], [0.0, 0.0, 48.0]], "symbols": "Zn F F F F F F Pd Pd F F F F F F Zn Zn F F F F F F Pd Pd F F F F F F Zn Zn F F F F F F Pd Pd F F F F F F Zn Zn F F F F F F Pd Pd F F F F F F Zn Zn F F F F F F Pd Pd F F F F F F Zn Zn F F F F F F Pd Pd F F F F F F Zn Zn F F F F F F Pd Pd F F F F F F Zn Zn F F F F F F Pd Pd F F F F F F Zn Al Al Hf Hf Hf N N Hf Hf Hf Al Al Hf Hf Hf N N Hf Hf Hf Al Al Hf Hf Hf N N Hf Hf Hf Al Al Hf Hf Hf N N Hf Hf Hf Al Al Hf Hf Hf N N Hf Hf Hf Al Al Hf Hf Hf N N Hf Hf Hf Al Al Hf Hf Hf N N Hf Hf Hf Al Al Hf Hf Hf N N Hf Hf Hf Al Al Hf Hf Hf N N Hf Hf Hf", "substrate_atoms": 128, "positions_from_the_learned_potential_A": [[-2.38, -6.99, 7.6], [-0.66, -4.28, 6.81], [-3.08, -2.69, 6.75], [-0.78, -1.38, 6.89], [-5.75, -4.31, 6.79], [1.51, -2.79, 6.84], [-3.51, -5.69, 6.7], [0.12, -5.56, 7.9], [-5.03, -5.69, 7.88], [-1.66, -2.78, 9.09], [0.82, -4.23, 9.1], [-1.63, -5.62, 8.95], [-4.07, -7.02, 8.96], [-4.12, -4.22, 8.94], [0.82, -1.43, 9.13], [-2.41, -4.19, 10.24], [2.42, -4.23, 10.27], [-0.77, -1.45, 11.38], [-0.8, -4.15, 11.38], [1.56, -2.82, 11.38], [-3.2, -5.66, 11.38], [-5.66, -4.15, 11.38], [-3.3, -2.82, 11.38], [-0.0, -2.81, 12.49], [-2.43, -7.02, 12.49], [0.77, -4.17, 13.61], [0.8, -1.46, 13.61], [-1.56, -2.79, 13.61], [-4.1, -4.17, 13.61], [-1.64, -5.68, 13.61], [-4.0, -7.0, 13.61], [-0.0, -5.62, 14.77], [-4.86, -5.62, 14.77], [-5.63, -7.06, 15.93], [-0.8, -1.35, 15.93], [-5.73, -4.23, 15.93], [-3.2, -2.85, 15.93], [-3.23, -5.56, 15.93], [-0.87, -4.23, 15.93], [2.43, -4.21, 17.04], [-2.43, -4.21, 17.04], [0.77, -1.36, 18.16], [-4.07, -7.08, 18.16], [0.87, -4.2, 18.16], [-1.66, -5.57, 18.16], [-1.64, -2.87, 18.16], [-4.0, -4.2, 18.16], [0.07, -2.8, 19.21], [-2.42, -7.04, 19.22], [-5.69, -4.21, 20.19], [1.56, -2.78, 20.47], [-3.69, -6.78, 22.3], [-1.38, -5.71, 21.3], [-3.41, -4.16, 21.93], [-0.95, -2.61, 20.87], [-4.64, -5.52, 21.1], [0.08, -7.07, 21.13], [-2.83, -7.62, 24.2], [-5.22, -5.23, 23.64], [1.18, -3.24, 23.63], [-1.85, -3.05, 23.94], [0.45, -5.53, 23.64], [-0.26, -7.57, 24.7], [-2.29, -5.52, 23.01], [0.06, -11.2, 7.6], [1.78, -8.49, 6.81], [-0.65, -6.9, 6.75], [1.65, -5.59, 6.89], [-3.32, -8.52, 6.79], [3.94, -7.0, 6.84], [-1.08, -9.9, 6.7], [-2.31, -1.35, 7.9], [-2.59, -9.9, 7.88], [0.78, -7.0, 9.09], [3.26, -8.44, 9.1], [0.8, -9.83, 8.95], [-1.64, -11.23, 8.96], [-1.69, -8.44, 8.94], [3.25, -5.64, 9.13], [0.02, -8.4, 10.24], [-0.02, -0.02, 10.27], [1.66, -5.66, 11.38], [1.64, -8.37, 11.38], [4.0, -7.04, 11.38], [-0.77, -9.87, 11.38], [-3.23, -8.37, 11.38], [-0.87, -7.04, 11.38], [2.43, -7.02, 12.49], [-0.0, -11.23, 12.49], [3.2, -8.38, 13.61], [3.23, -5.68, 13.61], [0.87, -7.0, 13.61], [-1.66, -8.38, 13.61], [0.8, -9.89, 13.61], [-1.56, -11.22, 13.61], [2.43, -9.83, 14.77], [-2.43, -9.83, 14.77], [-3.2, -11.28, 15.93], [1.64, -5.56, 15.93], [-3.3, -8.44, 15.93], [-0.77, -7.06, 15.93], [-0.8, -9.77, 15.93], [1.56, -8.44, 15.93], [4.86, -8.43, 17.04], [-0.0, -8.43, 17.04], [3.2, -5.57, 18.16], [-1.64, -11.29, 18.16], [3.3, -8.41, 18.16], [0.77, -9.79, 18.16], [0.8, -7.08, 18.16], [-1.56, -8.41, 18.16], [2.47, -6.98, 19.25], [-0.02, -11.24, 19.16], [-3.0, -8.45, 20.35], [3.77, -7.0, 20.7], [0.03, -10.38, 21.27], [1.59, -8.37, 20.9], [-1.06, -8.36, 22.19], [1.28, -5.76, 20.38], [-2.39, -9.87, 21.52], [-2.87, -2.23, 21.04], [-1.99, -11.49, 22.84], [-1.34, -9.7, 24.17], [3.0, -5.54, 23.64], [2.48, -7.93, 23.56], [-0.39, -1.02, 23.6], [-4.56, -3.12, 24.32], [0.73, -9.35, 22.93], [-1.64, -6.7, 41.3], [2.82, -5.99, 41.04], [-2.26, -8.92, 39.65], [0.6, -7.28, 39.65], [2.01, -4.59, 38.75], [-3.46, -7.75, 38.2], [0.18, -5.65, 38.21], [-0.02, -9.51, 37.61], [-3.0, -9.36, 36.71], [1.34, -6.85, 36.71], [-0.83, -8.1, 35.35], [3.63, -7.4, 35.18], [-3.12, -7.55, 33.83], [-0.16, -5.84, 33.83], [2.82, -5.99, 32.9], [-2.65, -9.15, 32.34], [1.0, -7.05, 32.34], [-0.83, -8.1, 31.79], [-2.19, -10.75, 30.86], [2.15, -8.26, 30.86], [-1.63, -6.68, 29.53], [2.83, -6.02, 29.37], [-2.24, -8.93, 28.04], [0.63, -7.25, 27.96], [1.98, -4.59, 27.18], [-3.5, -7.73, 26.61], [0.18, -5.64, 26.44], [-0.02, -9.5, 25.8], [-3.08, -9.4, 25.27], [1.66, -6.61, 24.91], [-0.02, -9.51, 41.3], [-0.43, -0.37, 41.04], [-5.5, -3.31, 39.65], [-2.65, -1.66, 39.65], [3.63, -7.4, 38.75], [-1.84, -10.55, 38.2], [1.8, -8.46, 38.21], [-3.26, -3.89, 37.61], [-6.25, -3.74, 36.71], [-1.9, -1.23, 36.71], [-4.07, -2.48, 35.35], [0.39, -1.78, 35.18], [-1.5, -10.36, 33.83], [1.46, -8.65, 33.83], [-0.42, -0.38, 32.9], [-5.9, -3.53, 32.34], [-2.25, -1.43, 32.34], [-4.07, -2.48, 31.79], [-5.43, -5.13, 30.86], [-1.09, -2.64, 30.86], [0.01, -9.53, 29.52], [-0.42, -0.38, 29.34], [-5.5, -3.35, 27.92], [-2.65, -1.67, 27.91], [3.64, -7.43, 27.1], [-1.8, -10.65, 26.49], [1.77, -8.37, 26.4], [-3.21, -3.94, 25.76], [-6.48, -3.93, 24.63], [-1.92, -1.13, 24.95], [-3.26, -3.89, 41.3], [1.2, -3.18, 41.04], [-3.88, -6.12, 39.65], [-1.02, -4.47, 39.65], [0.39, -1.78, 38.75], [-5.08, -4.94, 38.2], [-1.45, -2.84, 38.21], [-1.64, -6.7, 37.61], [-4.62, -6.55, 36.71], [-0.28, -4.04, 36.71], [-2.45, -5.29, 35.35], [2.01, -4.59, 35.18], [-4.74, -4.74, 33.83], [-1.78, -3.03, 33.83], [1.2, -3.19, 32.9], [-4.28, -6.34, 32.34], [-0.63, -4.24, 32.34], [-2.45, -5.29, 31.79], [-3.81, -7.94, 30.86], [0.53, -5.45, 30.86], [-3.26, -3.87, 29.53], [1.18, -3.16, 29.36], [-3.91, -6.1, 27.99], [-1.02, -4.45, 27.96], [0.36, -1.78, 27.09], [-5.1, -4.96, 26.38], [-1.43, -2.85, 26.46], [-1.73, -6.65, 25.84], [-4.79, -6.69, 25.03], [-0.15, -4.0, 25.0]], "relaxed_positions_A": [[-2.38, -6.99, 7.6], [-0.66, -4.28, 6.81], [-3.08, -2.69, 6.75], [-0.78, -1.38, 6.89], [-5.75, -4.31, 6.79], [1.51, -2.79, 6.84], [-3.51, -5.69, 6.7], [0.12, -5.56, 7.9], [-5.03, -5.69, 7.88], [-1.66, -2.78, 9.09], [0.82, -4.23, 9.1], [-1.63, -5.62, 8.95], [-4.07, -7.02, 8.96], [-4.12, -4.22, 8.94], [0.82, -1.43, 9.13], [-2.41, -4.19, 10.24], [2.42, -4.23, 10.27], [-0.77, -1.45, 11.38], [-0.8, -4.15, 11.38], [1.56, -2.82, 11.38], [-3.2, -5.66, 11.38], [-5.66, -4.15, 11.38], [-3.3, -2.82, 11.38], [0.0, -2.81, 12.49], [-2.43, -7.02, 12.49], [0.77, -4.17, 13.61], [0.8, -1.46, 13.61], [-1.56, -2.79, 13.61], [-4.1, -4.17, 13.61], [-1.64, -5.68, 13.61], [-4.0, -7.0, 13.61], [0.0, -5.62, 14.77], [-4.86, -5.62, 14.77], [-5.63, -7.06, 15.93], [-0.8, -1.35, 15.93], [-5.73, -4.23, 15.93], [-3.2, -2.85, 15.93], [-3.23, -5.56, 15.93], [-0.87, -4.23, 15.93], [2.43, -4.21, 17.04], [-2.43, -4.21, 17.04], [0.77, -1.36, 18.16], [-4.07, -7.08, 18.16], [0.87, -4.2, 18.16], [-1.66, -5.57, 18.16], [-1.64, -2.87, 18.16], [-4.0, -4.2, 18.16], [0.2, -2.81, 19.31], [-2.44, -7.01, 19.17], [-5.64, -4.37, 20.2], [1.81, -2.87, 20.44], [-4.01, -6.72, 22.87], [-1.52, -5.59, 21.9], [-3.71, -4.15, 22.38], [-0.71, -2.73, 20.96], [-4.71, -5.59, 21.39], [-0.11, -6.83, 21.24], [-2.72, -7.68, 24.39], [-5.47, -5.08, 23.88], [1.04, -3.15, 23.75], [-1.79, -2.93, 24.17], [0.43, -5.54, 23.87], [-0.28, -7.72, 24.8], [-2.52, -5.28, 23.51], [0.06, -11.2, 7.6], [1.78, -8.49, 6.81], [-0.65, -6.9, 6.75], [1.65, -5.59, 6.89], [-3.32, -8.52, 6.79], [3.94, -7.0, 6.84], [-1.08, -9.9, 6.7], [-2.31, -1.35, 7.9], [-2.59, -9.9, 7.88], [0.78, -7.0, 9.09], [3.26, -8.44, 9.1], [0.8, -9.83, 8.95], [-1.64, -11.23, 8.96], [-1.69, -8.44, 8.94], [3.25, -5.64, 9.13], [0.02, -8.4, 10.24], [-0.02, -0.02, 10.27], [1.66, -5.66, 11.38], [1.64, -8.37, 11.38], [4.0, -7.04, 11.38], [-0.77, -9.87, 11.38], [-3.23, -8.37, 11.38], [-0.87, -7.04, 11.38], [2.43, -7.02, 12.49], [0.0, -11.23, 12.49], [3.2, -8.38, 13.61], [3.23, -5.68, 13.61], [0.87, -7.0, 13.61], [-1.66, -8.38, 13.61], [0.8, -9.89, 13.61], [-1.56, -11.22, 13.61], [2.43, -9.83, 14.77], [-2.43, -9.83, 14.77], [-3.2, -11.28, 15.93], [1.64, -5.56, 15.93], [-3.3, -8.44, 15.93], [-0.77, -7.06, 15.93], [-0.8, -9.77, 15.93], [1.56, -8.44, 15.93], [4.86, -8.43, 17.04], [0.0, -8.43, 17.04], [3.2, -5.57, 18.16], [-1.64, -11.29, 18.16], [3.3, -8.41, 18.16], [0.77, -9.79, 18.16], [0.8, -7.08, 18.16], [-1.56, -8.41, 18.16], [2.42, -6.9, 19.29], [-0.04, -11.29, 19.16], [-2.84, -8.08, 20.66], [3.59, -6.69, 20.82], [0.12, -10.49, 20.9], [1.33, -8.05, 20.58], [-0.73, -8.51, 22.3], [0.91, -5.5, 20.32], [-2.27, -9.77, 21.6], [-2.68, -2.56, 20.76], [-1.78, -11.46, 22.75], [-1.44, -9.86, 24.36], [3.01, -5.93, 23.8], [1.77, -8.56, 23.88], [-0.64, -0.59, 23.7], [-4.48, -2.84, 24.64], [1.24, -9.3, 22.1], [-1.62, -6.69, 41.5], [2.84, -5.98, 41.23], [-2.24, -8.92, 39.85], [0.62, -7.27, 39.85], [2.03, -4.58, 38.94], [-3.44, -7.74, 38.4], [0.2, -5.64, 38.4], [0.0, -9.5, 37.8], [-2.98, -9.35, 36.91], [1.37, -6.84, 36.91], [-0.81, -8.09, 35.54], [3.65, -7.39, 35.38], [-3.1, -7.54, 34.02], [-0.14, -5.83, 34.02], [2.84, -5.99, 33.1], [-2.63, -9.14, 32.54], [1.02, -7.04, 32.54], [-0.81, -8.09, 31.98], [-2.17, -10.74, 31.06], [2.17, -8.25, 31.05], [-1.62, -6.67, 29.73], [2.85, -6.0, 29.57], [-2.23, -8.91, 28.21], [0.65, -7.25, 28.21], [2.0, -4.59, 27.36], [-3.5, -7.7, 26.77], [0.2, -5.7, 26.63], [-0.05, -9.51, 26.04], [-3.18, -9.4, 25.42], [1.58, -6.7, 25.16], [0.0, -9.5, 41.5], [-0.4, -0.36, 41.23], [-5.48, -3.3, 39.85], [-2.63, -1.65, 39.85], [3.65, -7.39, 38.94], [-1.81, -10.55, 38.4], [1.82, -8.45, 38.4], [-3.24, -3.88, 37.8], [-6.23, -3.73, 36.91], [-1.88, -1.22, 36.91], [-4.05, -2.47, 35.54], [0.41, -1.77, 35.38], [-1.48, -10.35, 34.02], [1.48, -8.64, 34.02], [-0.4, -0.37, 33.1], [-5.88, -3.53, 32.54], [-2.23, -1.42, 32.54], [-4.05, -2.47, 31.98], [-5.41, -5.13, 31.06], [-1.07, -2.63, 31.05], [0.01, -9.52, 29.73], [-0.4, -0.37, 29.55], [-5.5, -3.34, 28.15], [-2.64, -1.67, 28.14], [3.65, -7.41, 27.32], [-1.8, -10.61, 26.7], [1.73, -8.42, 26.64], [-3.19, -3.94, 26.01], [-6.53, -3.64, 24.7], [-1.74, -1.15, 25.32], [-3.24, -3.88, 41.5], [1.22, -3.17, 41.23], [-3.86, -6.11, 39.85], [-1.0, -4.46, 39.85], [0.41, -1.77, 38.94], [-5.06, -4.93, 38.4], [-1.42, -2.83, 38.4], [-1.62, -6.69, 37.8], [-4.6, -6.54, 36.91], [-0.26, -4.03, 36.91], [-2.43, -5.28, 35.54], [2.03, -4.58, 35.38], [-4.72, -4.73, 34.02], [-1.76, -3.02, 34.02], [1.22, -3.18, 33.1], [-4.25, -6.33, 32.54], [-0.61, -4.23, 32.54], [-2.43, -5.28, 31.98], [-3.79, -7.94, 31.06], [0.55, -5.44, 31.05], [-3.25, -3.88, 29.73], [1.21, -3.16, 29.56], [-3.88, -6.11, 28.18], [-1.0, -4.45, 28.16], [0.43, -1.74, 27.29], [-5.05, -4.93, 26.58], [-1.41, -2.85, 26.72], [-1.71, -6.65, 26.06], [-4.76, -6.62, 25.07], [-0.1, -3.97, 25.22]], "largest_force_eV_per_A": 0.053}, "notes_on_the_results": {"warnings": ["Alone, the slab of ZnPdF₆ has states deep in its gap, as a face that isn't fully reconstructed does. Its bare levels, the dipole and the work may therefore be far from a real surface's, and so may the line-up where the crystals hardly bond.", "The Fermi level has reached r²SCAN's own conduction band, whose carriers hold it back, so the barriers are less sure. The edges are read just behind the relaxed atoms.", "The joined cell has rearranged, moving an atom of F in ZnPdF₆ by 3.2 Å, and another search could end elsewhere.", "The crystals have begun to react or mix, and the values include that. These atoms have lost at least half of their shortest bonds to their own crystal, and are bonded to the other: 8 F of ZnPdF₆ (from Pd to Hf) and 3 F of ZnPdF₆ (from Zn to Hf).", "Alone, the slab of ZnPdF₆ has rearranged, moving an atom of Zn by 1.9 Å. Its bare levels are that slab's, and the work is measured against it."]}, "run_times": ["structure search with the learned potential PET-MAD and D3 (218 atoms): 961 s on 16 vCPUs (AMD EPYC).", "r²SCAN+rVV10 potentials and edges of a bulk crystal in our DFT code (8 atoms): 8 s on 16 vCPUs (AMD EPYC).", "HSE06 band edges of a bulk crystal in our DFT code (8 atoms): 15 s on 16 vCPUs (AMD EPYC).", "r²SCAN+rVV10 relaxation of a slab in our DFT code, 3 runs (90 to 218 atoms): 141 to 1,941 s each on 16 vCPUs (AMD EPYC).", "r²SCAN+rVV10 single point of a slab in our DFT code (218 atoms): 482 s on 60 vCPUs (Intel Xeon).", "r²SCAN+rVV10 single point of a slab in our DFT code, 2 runs (90 to 128 atoms): 114 to 252 s each on 16 vCPUs (AMD EPYC)."]}